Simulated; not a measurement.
{"formula": "Y3Ru2Ge", "space_group": "P4/mmm", "property": "orbital make-up of the electronic states", "method": {"name": "r²SCAN, with Löwdin's projections of the states", "program": "our DFT code", "known_error": "In our tests on 61 crystals, our DFT code and VASP agreed within 0.05 eV on a centre and 1 point on a share nine times in ten, but another choice of orbitals often changes a share by 10 to 60% of itself, and typically moves a centre by 0.1 eV, or by 0.3 for an early metal's d and 0.7 for a metal's p."}, "notes": ["Our DFT code projects the states on free atoms' orbitals, made orthogonal by Löwdin's method, and our own script averages over energy, so counts and shares are approximate.", "A shell's centre is the mean energy of the middle 80% of its filled states, over all its element's atoms, and its marks are the means around their 10% and 90% points. Its count includes its share of the bonds, so a formally empty shell has one too.", "Energies are from the Fermi level, and states are counted down to −12 eV, or −17 for Y 4d, Ge 4s and Ge 4p. A shell may have gaps between its marks, so its centre is a mean and needn't be a level. Weight in a distant band can pull a mark far out, and the centre too.", "Densities of states are of both spins, and are converged to about 5%, except beside narrow peaks and in dips. Those at the Fermi level are averaged over about 0.1 eV, so beside a steep edge they take in its tail.", "The rest of the states lies in shells that aren't named, such as most elements' outer s, or in no orbital, as between the atoms. Most metals' empty p shells aren't projected on, so their neighbours' counts and shares take in part of that weight.", "The d shell of Y is wide enough to take in part of the neighbours' states, so its weight in the filled states and at the Fermi level can be too high."], "structure": {"cell": {"a": 3.498, "c": 10.065}, "sites": [["Y", "1a", 0, 0, 0], ["Y", "2g", 0, 0, 0.3234], ["Ru", "2h", 0.5, 0.5, 0.1676], ["Ge", "1d", 0.5, 0.5, 0.5]], "relaxed_in": "r²SCAN", "starting_structure": "a guess, made by putting other elements into a known structure and scaling its cell"}, "values": {"filled_shells": {"Y 4d": {"electrons_per_atom": 2.1, "centre_eV": -2.03, "lower_mark_eV": -4.4, "upper_mark_eV": -0.6}, "Ru 4d": {"electrons_per_atom": 7.5, "centre_eV": -1.64, "lower_mark_eV": -2.7, "upper_mark_eV": -0.8}, "Ge 4s": {"electrons_per_atom": 1.4, "centre_eV": -8.66, "lower_mark_eV": -9.6, "upper_mark_eV": -5.7}, "Ge 4p": {"electrons_per_atom": 2.9, "centre_eV": -2.48, "lower_mark_eV": -4.0, "upper_mark_eV": -0.7}}, "states_at_the_fermi_level_per_eV_per_atom": 0.39, "mean_states_per_eV_per_atom_in_ranges_from_the_fermi_level": {"−1.5 to 0 eV": 1.14, "−0.3 to 0 eV": 0.47, "0 to 0.3 eV": 0.38, "0 to 1.5 eV": 0.5}, "shares_at_the_fermi_level_percent": {"Ru 4d": 38, "Y 4d": 35, "Ge 4p": 11, "Ge 4s": 1, "the rest": 15}, "states_at_the_fermi_level_per_eV_per_atom_of_its_element": {"Y 4d": 0.27, "Ru 4d": 0.44, "Ge 4s": 0.03, "Ge 4p": 0.25}}, "ground_state": {"method": "r²SCAN", "program": "our DFT code", "energy_above_hull_meV_per_atom": 101, "magnetic_order": "none"}, "notes_on_the_results": {"notes": ["Within 1.5 eV of the Fermi level the density of states, per eV and atom and averaged over about 0.1 eV, is highest (2.02) at the lower end of that range. Within 1.5 eV of the Fermi level it is lowest (0.37) at +0.55 eV."]}, "run_times": {"this_property": ["Our DFT code, r²SCAN single point with density of states (6 atoms, 400 k-points, 2,527-point k-mesh for the density of states): 31 s on 4 vCPUs (AMD EPYC)."]}}